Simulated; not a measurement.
{"title": "Diffusion of He through TiC, as an interstitial", "series": ["He in conducting carbides, between the sites", "Light impurities in TiC, between the sites"], "method": "Plane-wave PAW DFT in VASP 6.6.1, in a neutral periodic cell of the ideal crystal, of fixed size, with no spin–orbit coupling. The supercells have no spin, though PBEsol tested the guest's main structures for a moment. The learned potentials PET-MAD-S 1.6 and PET-OMAD-S 1.0 proposed structures and shaped the optimiser's steps, and give none of the values. r²SCAN relaxed them with quicker settings: a coarse 2×2×2 k-mesh, a smearing of 0.2 eV, a cutoff of 400 eV, and softer PAW datasets, some with fewer semicore shells. Those also gave the guest's force constants, by central differences with the host held still. Its final energies are single points at 500 eV, with the recommended or harder datasets, on a 5×5×5 mesh in the coarse mesh's density (Harris's energy), extrapolated from a smearing of 0.1 eV to none. For those each structure was given any symmetry that it had within 0.1 Å, and stretched to those datasets' lattice, which was relaxed at 800 eV. r²SCAN+rVV10, PBEsol and RPBE gave single points at those structures on the coarse mesh, stretched to each one's own lattice (for r²SCAN+rVV10 only to first order, by the pressure), and take r²SCAN's correction for the mesh and its force constants. Each relaxed its own gases and elements.", "search": "Between them the potentials found 15 forms and tried 85 paths. r²SCAN's runs on those that could matter numbered 9 for single points, 2 for relaxations and 1 for searches for saddles. Each new saddle that converged was followed down to its ends. Twenty random cases were searched again, harder and from another seed but with the same potentials. They gave no path that was over 0.02 eV (1%) lower. The guest may push out a host atom that stays near, but the crystal has no other defect. In a real film, grain boundaries are often much faster than the lattice.", "definitions": "A migration barrier is the highest saddle of the lowest path found on which the guest can travel without end in those directions, over its lowest form. Directions are on the conventional cell's three axes. The diffusivity is a lone interstitial's, from harmonic transition-state theory for each hop found, summed over the crystal's network of them. It counts only the guest's own vibrations, and leaves out the host's, tunnelling, recrossing, expansion, melting and changes of phase. The theory fails where a barrier is under a few kT, and an error of 0.1 eV is 0.75 decades at 400 °C. The activation energy and D₀ are those of the tangent to ln D against 1/kT. The permeability is the interstitials' steady flux times a film's thickness, with 1 bar of each named gas on one side and no guest on the other. It assumes a dilute solution, surfaces in equilibrium with the gases, and that no compound of the guest forms, so under a reactive gas it's only a coefficient, to be scaled down to the guest's real activity. A relaxation volume is the defect's swelling of the crystal at a fixed shape: the rise in the cell's pressure times its volume, over the bulk modulus for an even scaling of the perfect crystal. A free crystal's can differ much where the crystal is anisotropic or its atoms shift under pressure, and a small one even in sign. The strain energy is roughly what the even swelling would release, and hasn't been taken off.", "known_errors": "We found no sound measurement for this sort of guest and host, so these values are unchecked. In tests, a still finer mesh moved barriers by up to 0.04 eV (3%) in eight cases, harder datasets at 600 eV by up to 0.01 eV (1%) in six, and a self-consistent density by as much in five. The fine mesh's own correction can be 0.2 eV (about 10%), so the path that the coarse one chose may not be quite the lowest. The cell's size wasn't tested. Relaxation volumes come from the coarse mesh, and were up to 12% off for five interstitials, and probably about 20% for copper's vacancy, though one doubtful test gave 50%. A hop that seemed to lie well under the highest had only one single point, which can miss its top.", "host": {"name": "TiC", "structure": "rock salt", "space_group": "Fm-3m (225)", "r²SCAN lattice constants, Å": [4.333, 4.333, 4.333], "r²SCAN bulk modulus, under a uniform stretch with no relaxation, GPa": 262, "supercell": "128 sites, about 12 Å or more from their images", "formation energy, eV per atom": {"r²SCAN": -1.03, "r²SCAN+rVV10": -1.05, "PBEsol": -0.92, "RPBE": -0.87}, "r²SCAN mean Bader charges, e": {"Ti": 1.76, "C": -1.76}}, "traps": "In r²SCAN, the C vacancy binds this guest by 3.00 eV. In r²SCAN, the Ti vacancy binds this guest by 3.26 eV. That vacancy isn't a plain one: when alone a host atom leaves its site, and with the guest a host atom leaves its site. With vacancies in equilibrium, r²SCAN has at most about 10^-15 of the guests as interstitials at 400 °C. So a measured diffusivity would be that much lower, unless the guest moves faster with vacancies, which wasn't calculated. Such traps lower the effective diffusivity, but not the steady permeation by interstitials.", "values": {"migration barrier in all three dimensions, eV": {"static": {"r²SCAN": 1.1, "r²SCAN+rVV10": 1.0, "PBEsol": 1.4, "RPBE": 1.47}, "with zero-point energies": {"r²SCAN": 1.14, "r²SCAN+rVV10": 1.04, "PBEsol": 1.45, "RPBE": 1.51}}, "agreement": "r²SCAN, r²SCAN+rVV10, PBEsol and RPBE put the lowest static barrier from 1.00 to 1.47 eV, a spread of 43% of r²SCAN's value. Only r²SCAN is at its own minimum and saddle, which may explain part of that.", "diffusivity": {"log₁₀ D, with D in m²/s": {"100 °C": {"r²SCAN": -23.2, "r²SCAN+rVV10": -21.9, "PBEsol": -27.1, "RPBE": -28.2}, "400 °C": {"r²SCAN": -16.4, "r²SCAN+rVV10": -15.7, "PBEsol": -18.5, "RPBE": -19.2}, "800 °C": {"r²SCAN": -13.3, "r²SCAN+rVV10": -12.9, "PBEsol": -14.7, "RPBE": -15.1}}, "activation energy at 400 °C, eV": {"r²SCAN": 1.12, "r²SCAN+rVV10": 1.02, "PBEsol": 1.4, "RPBE": 1.49}, "log₁₀ D₀ at 400 °C, with D₀ in m²/s": {"r²SCAN": -8.0, "r²SCAN+rVV10": -8.1, "PBEsol": -8.1, "RPBE": -8.1}}, "log₁₀ of the permeability, in atoms m⁻¹ s⁻¹": {"under He": {"100 °C": {"r²SCAN": -65.9, "r²SCAN+rVV10": -66.1, "PBEsol": -64.3, "RPBE": -66.3}, "400 °C": {"r²SCAN": -29.3, "r²SCAN+rVV10": -29.4, "PBEsol": -28.4, "RPBE": -29.6}, "800 °C": {"r²SCAN": -12.4, "r²SCAN+rVV10": -12.4, "PBEsol": -11.8, "RPBE": -12.5}}}}, "the lowest form, in r²SCAN": {"form": "The guest is on a site of C, 0.51 Å from its centre. An atom of C (2.5 Å from the guest) lies off the sites, or shares one.", "guest's nearest atoms' distances, Å": {"Ti": [2.1, 2.1, 2.13, 2.66, 2.66, 2.73], "C": [2.46, 2.63, 2.65, 2.65]}, "guest's Bader charge, e": -0.11, "guest's Bader volume, Å³": 5.2, "quanta of the guest's vibrations, meV": [43, 45, 67], "relaxation volume, Å³": 10.1, "strain energy of the fixed cell, eV": 0.06, "atoms around the guest (x y z from it, Å)": "Ti -0.28 -0.29 -2.06; Ti -0.28 2.06 0.29; Ti 2.08 -0.31 0.31; C -1.65 -1.29 1.29; C -0.27 1.85 -1.85; C 1.88 1.85 0.30; C 1.88 -0.30 -1.85; Ti -0.22 -2.63 0.35; Ti -0.22 -0.35 2.63; Ti -2.72 -0.11 0.11; C -0.27 1.82 2.44; C -0.27 -2.44 -1.82; C -2.44 -0.28 -1.90; C -2.44 1.90 0.28; C 1.88 -0.31 2.45; C 1.88 -2.45 0.31; Ti 1.90 1.86 -1.86; C -2.37 -2.30 0.43; C -2.37 -0.43 2.30"}, "the highest saddle for travel in all three dimensions, in r²SCAN": {"on a hop in which": "the guest moves 2.15 Å", "form": "The guest lies 1.53 Å from the nearest site, which is one of C.", "guest's nearest atoms' distances, Å": {"Ti": [1.71, 1.71], "C": [1.79, 1.79]}, "guest's Bader charge, e": -0.1, "guest's Bader volume, Å³": 3.2, "quanta of the guest's vibrations across the path, meV": [109, 123], "relaxation volume, Å³": 6.8, "strain energy of the fixed cell, eV": 0.03, "atoms around the guest (x y z from it, Å)": "Ti -1.21 1.21 0.00; Ti 1.21 -1.21 0.00; C -1.27 -1.27 0.00; C 1.27 1.27 0.00; C -1.08 1.08 2.13; C 1.08 -1.08 2.13; C 1.08 -1.08 -2.13; C -1.08 1.08 -2.13; Ti -1.11 -1.11 2.16; Ti -1.11 -1.11 -2.16; Ti 1.11 1.11 2.16; Ti 1.11 1.11 -2.16; Ti -3.28 -1.10 0.00; Ti -1.10 -3.28 0.00; Ti 1.10 3.28 0.00; Ti 3.28 1.10 0.00; C 1.11 -3.28 0.00; C -3.28 1.11 0.00; C 3.27 -1.11 0.00; C -1.11 3.27 0.00"}, "path": {"about": "These hops can be repeated without end, with any steps between forms that differ by under 0.35 Å, which are taken to have no barrier and aren't listed. Energies here are r²SCAN's with the quicker settings, which can be 0.1 eV or more off, over form A, which is the lowest. A form with no energy wasn't fully relaxed in DFT, and its shape may be a learned potential's. A is in none of these hops, so the barrier includes their forms' height over it, and reaching them from A may cost more.", "forms": {"A": {"energy, eV": 0.0, "form": "The guest is on a site of C, 0.51 Å from its centre. An atom of C (2.5 Å from the guest) lies off the sites, or shares one.", "guest's nearest atoms' distances, Å": {"Ti": [2.1, 2.1, 2.13, 2.66, 2.66, 2.73], "C": [2.46, 2.63, 2.65, 2.65]}}, "B": {"energy, eV": null, "form": "The guest lies 1.86 Å from the nearest site, which is one of C.", "guest's nearest atoms' distances, Å": {"Ti": [1.94, 1.94, 1.94, 1.95], "C": [2.0, 2.01, 2.01, 2.02]}}}, "hops": [{"from": "B", "to": "B", "in which": "the guest moves 2.15 Å", "top, eV": 1.2}]}, "run_times": ["a perfect crystal, relaxed in r²SCAN in VASP, 4 runs (2 atoms): 58 to 251 s each on 32 vCPUs (AMD EPYC).", "a perfect crystal, relaxed in PBEsol in VASP, 3 runs (2 atoms): 49 to 151 s each on 32 vCPUs (AMD EPYC, Intel Xeon).", "a perfect crystal, relaxed in RPBE in VASP, 3 runs (2 atoms): 35 to 138 s each on 32 vCPUs (AMD EPYC, Intel Xeon).", "a perfect crystal, relaxed in r²SCAN+rVV10 in VASP, 3 runs (2 atoms): 68 to 262 s each on 32 vCPUs (AMD EPYC, Intel Xeon).", "a reference gas, relaxed in r²SCAN in VASP, with its vibrations (1 atoms): 48 s on 16 vCPUs (AMD EPYC).", "a reference gas, relaxed in PBEsol in VASP, with its vibrations (1 atoms): 33 s on 16 vCPUs (AMD EPYC).", "a reference gas, relaxed in RPBE in VASP, with its vibrations (1 atoms): 43 s on 16 vCPUs (AMD EPYC).", "a reference gas, relaxed in r²SCAN+rVV10 in VASP, with its vibrations (1 atoms): 65 s on 16 vCPUs (AMD EPYC).", "single points in r²SCAN and r²SCAN+rVV10 in VASP, with Bader charges by critic2, and r²SCAN's levels on the fine mesh, 4 runs (128 to 129 atoms): 2,370 to 6,130 s each on 32 vCPUs (AMD EPYC).", "a PBEsol single point in VASP, on the coarse mesh, 4 runs (128 to 129 atoms): 663 to 1,199 s each on 16 vCPUs (AMD EPYC).", "a RPBE single point in VASP, on the coarse mesh, 4 runs (128 to 129 atoms): 837 to 1,114 s each on 16 vCPUs (AMD EPYC, Intel Xeon).", "a search for forms and paths with the learned potential PET-MAD-S 1.6, which only proposes structures (129 atoms): 1,364 s on 8 vCPUs (AMD EPYC).", "a search for forms and paths with the learned potential PET-OMAD-S 1.0, which only proposes structures (129 atoms): 1,057 s on 8 vCPUs (AMD EPYC).", "the choice of the next runs, with any further paths from the learned potential PET-MAD-S 1.6, 3 runs: 2 to 3 s each on 4 vCPUs (Intel Xeon).", "a r²SCAN single point in VASP, to screen a proposed structure, 9 runs (129 atoms): 613 to 1,053 s each on 16 vCPUs (AMD EPYC, Intel Xeon).", "a r²SCAN relaxation in VASP, with the guest's force constants, 2 runs (129 atoms): 1,902 to 2,901 s each on 32 vCPUs (AMD EPYC).", "a r²SCAN search for a saddle in VASP, with the guest's force constants and a descent to its ends (129 atoms): 2,373 s on 32 vCPUs (AMD EPYC).", "PBEsol single points in VASP, with and without spin, 2 runs (129 atoms): 1,447 to 1,513 s each on 16 vCPUs (AMD EPYC)."]}